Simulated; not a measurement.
{"series": "Adsorption of the methylaluminium chlorides on hydroxylated monoclinic HfO₂(-111), with 2.3 terminal OH and 2.3 bridging OH per nm², beyond DFT", "what_changes": "the number of Cl", "about": "These values are gathered from the members' own records, and the series may have further members that aren't given here. A pair of members is compared in the methods that have both. The methods disagree on it if two put it in opposite orders, each by more than any stated margin, and it's otherwise too close to tell if one is within that margin. Signs are counted likewise. A percentage is null where the mean size is within the margin. Agreement between methods doesn't show that they're right.", "quantities": [{"quantity": "adsorption energy, in eV", "methods_and_checks": ["Plane-wave PAW DFT, with one adsorbate in a periodic slab's cell. A learned potential proposed the poses, r²SCAN+rVV10 relaxed the best, and the other functionals took its lowest structure, which they relaxed again on metals and left as it was elsewhere, so another form may be lower in them. Each value is for the lowest structure found in which the adsorbate stays whole, counted from the clean slab and the free adsorbate, and is negative for binding. A member that reacted in every start, or in effect in its lowest structure, is missing. Reactions weren't searched for and no barrier was calculated, so a member with no remark on a lower product may be only metastable too. Members can also differ in their cell, as each one's coverage shows, and unlike surfaces in their slab's thickness and in how fully they're ended. The methods beyond DFT are single points on r²SCAN+rVV10's structures. The RPA takes the whole slab and PBEsol's orbitals, and rSE adds renormalised single excitations. A CCSD(T)-corrected value is RPA+rSE's on the slab, or failing that r²SCAN+rVV10's, plus CCSD(T)'s difference from it on a capped cluster."], "members": [{"member": "AlMe3", "note": "0.8 per nm²; C bonded to the surface's Hf at 2.42 Å; counted from the monomer, though its vapour can be largely dimers; in r²SCAN+rVV10 its class is unchecked against measurements; in RPA+rSE its class is unchecked against measurements", "RPA+rSE": -1.99, "RPA": -1.83, "r²SCAN+rVV10": -2.17, "rev-vdW-DF2": -1.65, "RPBE-D3": -1.48, "HSE06-D3": -2.23, "ωB97M-V": -2.16}, {"member": "AlMe2Cl", "note": "0.8 per nm²; Cl bonded to the surface's Hf at 2.68 Å; counted from the monomer, though its vapour can be largely dimers; in r²SCAN+rVV10 its class is unchecked against measurements; in RPA+rSE its class is unchecked against measurements", "RPA+rSE": -2.33, "RPA": -2.19, "r²SCAN+rVV10": -2.45, "rev-vdW-DF2": -2.07, "RPBE-D3": -1.95, "HSE06-D3": -2.59, "ωB97M-V": -2.46}, {"member": "AlCl3", "note": "0.8 per nm²; Cl bonded to the surface's Hf at 2.62 Å; counted from the monomer, though its vapour can be largely dimers; in r²SCAN+rVV10 its class is unchecked against measurements; in RPA+rSE its class is unchecked against measurements", "RPA+rSE": -3.18, "RPA": -3.14, "r²SCAN+rVV10": -3.42, "rev-vdW-DF2": -2.95, "RPBE-D3": -2.66, "HSE06-D3": -3.66, "ωB97M-V": -3.44}], "agreement": {"margin": 0.05, "all methods": {"on_each_member's_sign": {"agree": 3, "disagree": 0}, "on_each_pair's_order": {"agree": 3, "disagree": 0}}, "RPA against RPA+rSE": {"on_each_member's_sign": {"agree": 3, "disagree": 0}, "on_each_pair's_order": {"agree": 3, "disagree": 0}, "mean_difference": 0.113, "mean_absolute_difference_as_percent_of_the_mean_size": 4.5, "mean_absolute_difference_in_changes_between_members_as_percent_of_their_mean_size": 10.1}, "r²SCAN+rVV10 against RPA+rSE": {"on_each_member's_sign": {"agree": 3, "disagree": 0}, "on_each_pair's_order": {"agree": 3, "disagree": 0}, "mean_difference": -0.18, "mean_absolute_difference_as_percent_of_the_mean_size": 7.2, "mean_absolute_difference_in_changes_between_members_as_percent_of_their_mean_size": 10.1}, "rev-vdW-DF2 against RPA+rSE": {"on_each_member's_sign": {"agree": 3, "disagree": 0}, "on_each_pair's_order": {"agree": 3, "disagree": 0}, "mean_difference": 0.277, "mean_absolute_difference_as_percent_of_the_mean_size": 11.1, "mean_absolute_difference_in_changes_between_members_as_percent_of_their_mean_size": 9.2}, "RPBE-D3 against RPA+rSE": {"on_each_member's_sign": {"agree": 3, "disagree": 0}, "on_each_pair's_order": {"agree": 3, "disagree": 0}, "mean_difference": 0.47, "mean_absolute_difference_as_percent_of_the_mean_size": 18.8, "mean_absolute_difference_in_changes_between_members_as_percent_of_their_mean_size": 11.8}, "HSE06-D3 against RPA+rSE": {"on_each_member's_sign": {"agree": 3, "disagree": 0}, "on_each_pair's_order": {"agree": 3, "disagree": 0}, "mean_difference": -0.327, "mean_absolute_difference_as_percent_of_the_mean_size": 13.1, "mean_absolute_difference_in_changes_between_members_as_percent_of_their_mean_size": 20.2}, "ωB97M-V against RPA+rSE": {"on_each_member's_sign": {"agree": 3, "disagree": 0}, "on_each_pair's_order": {"agree": 3, "disagree": 0}, "mean_difference": -0.187, "mean_absolute_difference_as_percent_of_the_mean_size": 7.5, "mean_absolute_difference_in_changes_between_members_as_percent_of_their_mean_size": 10.9}}}]}